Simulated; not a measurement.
{"title": "Ordered monolayers of R–PO(OH)₂ (R = undec-10-enyl) on bare RuAl(110)", "method": "Plane-wave PAW DFT in VASP 6.6.1, at 0 K with no vibrations. rev-vdW-DF2 relaxed the structures, and r²SCAN+rVV10, optB88-vdW and BEEF-vdW are single points on those. The three vdW-DFs use VASP's recommended PAW datasets at 500 eV, and r²SCAN+rVV10 harder ones at 600 eV. The single points have real-space projectors, a dipole correction and on a metal a finer mesh of k-points than the relaxations. Smearing is Gaussian, of 0.15 eV on a metal and otherwise 0.03, and energies are extrapolated to none. At each density, rigid molecules with extended chains were packed from random starts, the learned potential PET-MAD-S with D3 relaxed and varied the best of those, and DFT relaxed the lowest few. The free molecule is the lowest of up to four conformers, with its chain extended. A second search on the potential began from the lowest arrangements of the heads and their protons that it had found with ethyl tails.", "known_errors": "This kind of calculation missed our marks against measured monolayers, each of which was compared at its measured density, or else at the one with the lowest energy per molecule. For 33 layers the change of work function was off by 0.5 to 0.6 eV (69 to 87%, by the functional), mostly too negative, which is about as poor as guessing one value. Only 8 of those were measured from a clean face, and there rev-vdW-DF2 was off by 0.4 eV (56%). The tilts of 22 were off by 23° (109%), mostly too large. The thicknesses of 13 were off by 18%, and the densities of 18 by 19%, both mostly too small. The energies are unchecked. A second, harder search of 55 random layers found a packing over 0.1 eV lower for 3 of them, by up to 0.3 eV (16%). It moved their changes of work function, which depend strongly on the packing, by about 0.14 eV (12%) on average, and by up to 1.6 eV. Finer k-points moved 16 layers' energies by at most 0.02 eV (0.3% on average). The layer is a perfect crystal with at most three molecules in its cell, on a flat face. So small a cell can space the heads unevenly, which overstates a layer's crowding. A real layer has disordered chains, domains and pinholes, and may rebuild the face, as thiolates do on Cu, Ag and Au by binding adatoms. The search started from the stated form of the head, with acidic protons free to move, so another form may be lower. No barrier to forming the layer, or to its falling apart, was calculated. The energies leave out the entropy that a gas loses on binding, and any solvent, so they don't by themselves say which density forms. ", "face": {"name": "bare RuAl(110)", "made": "The slab was cut from the bulk crystal, with 4 atomic layers. The lowest 2 are held at the bulk's places. It keeps the lattice constants of r²SCAN+rVV10, and was relaxed again in each layer's own cell.", "caveat": "In r²SCAN+rVV10 this slab is slightly lower with weak magnetic moments, which may be an artefact of the functional."}, "molecule": {"formula": "C₁₁H₂₃O₃P", "smiles": "OP(=O)(O)CCCCCCCCCC=C", "R": "undec-10-enyl"}, "equation": "R–PO(OH)₂ → RPO₃H* + ½ H₂", "notation": "* marks what is on the face, and a negative energy is downhill from the clean face and the gas. A tilt is from the face's normal, and the thickness runs from the clean face's highest atom to each molecule's highest, both other than H, and is averaged over the cell's molecules. The change of work function is that of the vacuum level over the face, against that under the slab.", "layers": [{"molecules_per_nm²": 3.99, "area_per_molecule_Å²": 25.1, "molecules_in_the_cell": 1, "k_points": "7×10", "energy_of_the_equation_per_molecule_eV": {"rev-vdW-DF2": -2.71, "r²SCAN+rVV10": -2.86, "optB88-vdW": -3.22, "BEEF-vdW": -2.01}, "energy_per_area_in_rev-vdW-DF2_eV_per_nm²": -10.8, "change_of_work_function_eV": {"rev-vdW-DF2": -0.82, "r²SCAN+rVV10": -0.82, "optB88-vdW": -0.79, "BEEF-vdW": -0.72}, "work_function_of_the_clean_slab_eV": {"rev-vdW-DF2": 4.95, "r²SCAN+rVV10": 4.8, "optB88-vdW": 4.91, "BEEF-vdW": 4.9}, "tilt_of_each_tail_degrees": [48], "thickness_Å": 12.3, "gauche_bonds_within_the_cell's_tails": 0, "each_molecule's_bonds_to_the_face_Å": ["O–Al 1.89, O–Ru 2.22"], "packings_relaxed_with_the_potential": 240, "DFT's_other_packings_above_it_eV_per_molecule": [0.03, 0.1]}, {"molecules_per_nm²": 3.19, "area_per_molecule_Å²": 31.3, "molecules_in_the_cell": 2, "k_points": "4×8", "energy_of_the_equation_per_molecule_eV": {"rev-vdW-DF2": -2.79, "r²SCAN+rVV10": -2.89, "optB88-vdW": -3.27, "BEEF-vdW": -2.23}, "energy_per_area_in_rev-vdW-DF2_eV_per_nm²": -8.9, "change_of_work_function_eV": {"rev-vdW-DF2": -1.24, "r²SCAN+rVV10": -1.25, "optB88-vdW": -1.22, "BEEF-vdW": -1.13}, "work_function_of_the_clean_slab_eV": {"rev-vdW-DF2": 4.97, "r²SCAN+rVV10": 4.82, "optB88-vdW": 4.92, "BEEF-vdW": 4.91}, "tilt_of_each_tail_degrees": [59, 58], "thickness_Å": 10.8, "gauche_bonds_within_the_cell's_tails": 0, "each_molecule's_bonds_to_the_face_Å": ["O–Al 1.88, O–Al 1.89", "O–Ru 2.22, O–Ru 2.24"], "packings_relaxed_with_the_potential": 236, "DFT's_other_packings_above_it_eV_per_molecule": [0.0, 0.05, 0.05, 0.13]}], "between_the_densities": {"molecules_per_nm²_with_the_lowest_energy_per_molecule": {"rev-vdW-DF2": 3.19, "r²SCAN+rVV10": 3.19, "optB88-vdW": 3.19, "BEEF-vdW": 3.19}, "one_density_is_within_0.05_eV_of_the_lowest_in_every_method": true, "energy_of_each_added_molecule_eV": {"from 3.19 to 3.99 per nm²": {"rev-vdW-DF2": -2.4, "r²SCAN+rVV10": -2.7, "optB88-vdW": -3.0, "BEEF-vdW": -1.1}}, "note": "An added molecule's energy is a small difference between two layers, which magnifies their errors several times."}, "structure_of_one_layer": {"molecules_per_nm²": 3.99, "cell_Å": [[5.954, 0.0, 0.0], [0.0, 4.21, 0.0], [0.0, 0.0, 42.0]], "atoms_Å": ["Ru 2.98 2.10 1.00 held", "Al 4.47 0.00 1.00 held", "Ru 2.98 0.00 3.10 held", "Al 4.47 2.10 3.10 held", "Ru 3.00 2.11 5.23", "Al 4.44 0.00 5.21", "Ru 2.95 0.02 7.35", "Al 4.48 2.10 7.48", "Ru 0.00 2.10 1.00 held", "Al 1.49 0.00 1.00 held", "Ru 0.00 0.00 3.10 held", "Al 1.49 2.10 3.10 held", "Ru -0.02 2.10 5.22", "Al 1.50 0.00 5.18", "Ru 0.00 0.01 7.23", "Al 1.50 2.11 7.28", "O 4.82 2.40 9.31", "P 3.86 3.13 10.29", "O 3.01 4.20 9.57", "O 2.90 2.09 10.97", "C 4.85 3.92 11.56", "C 5.79 3.00 12.36", "C 6.74 3.82 13.23", "C 7.66 2.97 14.10", "C 8.64 3.80 14.93", "C 9.59 2.95 15.79", "C 10.59 3.79 16.60", "C 11.48 2.95 17.51", "C 12.34 3.80 18.47", "C 13.15 2.99 19.43", "C 14.46 3.14 19.65", "H 2.83 1.22 10.40", "H 4.16 4.47 12.23", "H 5.43 4.68 11.01", "H 5.19 2.32 12.99", "H 6.38 2.38 11.66", "H 7.36 4.47 12.57", "H 6.16 4.51 13.87", "H 7.05 2.34 14.77", "H 8.23 2.28 13.45", "H 9.24 4.45 14.26", "H 8.08 4.49 15.59", "H 10.14 2.25 15.14", "H 9.00 2.33 16.49", "H 11.22 4.39 15.92", "H 10.03 4.51 17.21", "H 12.14 2.30 16.91", "H 10.85 2.27 18.11", "H 11.65 4.44 19.05", "H 13.00 4.48 17.90", "H 12.61 2.22 20.00", "H 15.04 3.91 19.12", "H 15.00 2.53 20.38"]}, "run_times": ["rev-vdW-DF2 relaxation of a molecule in VASP, with the learned potential PET-MAD-S choosing the steps, 3 runs (38 atoms): 414 to 546 s each on 32 vCPUs (AMD EPYC, Intel Xeon).", "single points of a molecule in VASP, in rev-vdW-DF2, optB88-vdW, BEEF-vdW (38 atoms): 464 s on 32 vCPUs (AMD EPYC).", "single points of a molecule in VASP, in r²SCAN+rVV10 (38 atoms): 563 s on 32 vCPUs (AMD EPYC).", "rev-vdW-DF2 relaxation of a molecule in VASP, with the learned potential PET-MAD-S choosing the steps (2 atoms): 160 s on 8 vCPUs (AMD EPYC).", "single points of a molecule in VASP, in rev-vdW-DF2, optB88-vdW, BEEF-vdW (2 atoms): 206 s on 8 vCPUs (AMD EPYC).", "single points of a molecule in VASP, in r²SCAN+rVV10 (2 atoms): 183 s on 8 vCPUs (AMD EPYC).", "search over packings with the learned potential PET-MAD-S and D3, 6 runs (28 to 53 atoms): 119 to 326 s each on 16 vCPUs (AMD EPYC, Intel Xeon).", "rev-vdW-DF2 relaxation in VASP, with the learned potential PET-MAD-S choosing the steps, 8 runs (53 to 114 atoms): 1,529 to 5,640 s each on 32 vCPUs (AMD EPYC, Intel Xeon).", "rev-vdW-DF2 relaxation in VASP, with the learned potential PET-MAD-S choosing the steps, 6 runs (16 to 40 atoms): 523 to 3,438 s each on 16 vCPUs (AMD EPYC, Intel Xeon).", "single points in VASP, in rev-vdW-DF2, optB88-vdW, BEEF-vdW, 4 runs (53 to 114 atoms): 1,386 to 6,233 s each on 32 vCPUs (AMD EPYC, Intel Xeon).", "single points in VASP, in rev-vdW-DF2, optB88-vdW, BEEF-vdW, 4 runs (16 to 40 atoms): 1,184 to 2,850 s each on 16 vCPUs (AMD EPYC, Intel Xeon).", "single points in VASP, in r²SCAN+rVV10, 4 runs (16 to 114 atoms): 1,364 to 8,248 s each on 32 vCPUs (AMD EPYC).", "single points in VASP, in rev-vdW-DF2, with spin, 2 runs (53 to 114 atoms): 490 to 2,072 s each on 32 vCPUs (AMD EPYC).", "search over packings with the learned potential PET-MAD-S and D3, 6 runs (64 to 114 atoms): 296 to 871 s each on 32 vCPUs (AMD EPYC, Intel Xeon)."]}